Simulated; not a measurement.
{"material": "P6/mmm ThNi₂(10-11) on Cmcm InI(111)", "family": "metals on semiconductors and insulators", "design": {"substrate": "InI", "film": "ThNi2", "fit": 1}, "method": "One abrupt interface between two stoichiometric slabs in vacuum, at 0 K, with the film strained to the substrate. Indices are on the axes of each space group's standard setting. Each crystal was relaxed beforehand in r²SCAN+rVV10 in VASP. The learned potential PET-MAD ranked its faces and endings, and with D3 chose the arrangement, and but for magnetic metals and some other magnets set the film's thinning and inner displacements and each slab's far face, which DFT holds as they are. r²SCAN+rVV10 in our DFT code (PAW, 480 eV, dipole correction) relaxed up to 6 Å on each side of the interface, and the same atoms of each slab alone, for up to three pairs of endings. The values are those of the pair with the highest work of separation less the cost of its two cuts, which is the potential's less what the bare slabs gain in DFT. Band edges are those of the unstrained bulk crystals in HSE06, plus any spin–orbit shift from r²SCAN in VASP, lined up by the atoms' potentials in each slab's middle, and followed to the interface along any field there.", "check_against_measurements": {"summary": "The barriers were compared with published measurements on 249 pairs, whatever face was measured and with a pair's two barriers related by its measured gap, and were 0.45 eV off for electrons and 0.53 for holes (root mean square), with the largest misses on wide gaps. Their differences between two substrates under one metal beat predicting none, though for electrons only narrowly without the gaps of over 5 eV, but those between two metals on one substrate didn't: they were 0.44 eV off against 0.38, though 70% of those measured at 0.2 eV or more had the right sign. The works were compared with those of 62 pairs, mostly from liquid drops on ceramics or glass and then raised by 28% (the median by which the solid metals' calculated surface energies exceed their liquids' measured surface tensions), and were 0.76 J/m² too high on average, most of all on nitrides, SiC and diamond, and their differences were worse than predicting none (1.04 against 0.54 J/m²). The dipole is unchecked. Where two metals' barriers were calculated to differ by 0.65 eV or more, the measured difference was typically a third of that, so a ranking of metals is the calculation's, and may not hold in real contacts. The 25 electron barriers that were calculated at 0.6 eV or less, with 1.5 eV or more for holes, were 0.5 eV too low on average. About a fifth of the library was added after this comparison: most of its magnets, ordered alloys and semimetals, every crystal of over 24 atoms, and those with Pr, Nd or a noble gas. Eleven electron barriers with those metals, seven of them Cr's, were then 0.77 eV off, or 0.43 without Cr on BN, which was 2.2 eV too low. Three more were stopped unfinished.", "properties": {"electron barrier": {"bar": "missed, with an error in a change of substrate of 0.63 eV, against a bar of 0.40 and 1.31 for predicting no change", "least_change_taken_as_resolved": "0.65 eV"}, "hole barrier": {"bar": "missed, with an error in a change of substrate of 0.80 eV, against a bar of 0.40 and 1.71 for predicting no change", "least_change_taken_as_resolved": "0.8 eV"}}, "failed": {"a barrier's change between two metals on one substrate": "an error of 0.44 eV, against a bar of 0.40 and 0.38 for predicting no change", "work of separation": "an error in a change of 1.04 J/m², against a bar of 0.45 and 0.54 for predicting no change"}}, "known_limit": "Against measurements of liquid metals on crystals with a gap, this method's works of separation did worse than predicting no change. They are those of ideal, clean faces, and can be many times the measured ones, above all on diamond, SiC and nitrides. Our DFT code often warns that a k-mesh, which is shifted off Γ, lacks the crystal's symmetry. For 107 bulk crystals with that warning, the HSE06 gaps were within 0.1 eV of VASP's. Its effect on the slabs is untested.", "warnings": ["Nothing tests how far the two crystals would react in time, or whether this interface could be grown. Other faces, endings or oxygen contents can give very different values."], "caution": "Some of these results are doubtful; see the notes after them.", "substrate": {"formula": "InI", "space_group": "Cmcm", "lattice_lengths_A": [4.852, 12.628, 4.711], "face": "(111)", "cells_in_the_ending": 1, "outer_planes_before_relaxing": "InI, InI at 0.9 Å", "on_the_relaxed_bare_face": "each element's outermost atom lies at a depth of 0.0 Å for In and 0.0 Å for I", "hse06_gap_eV": 1.42, "r2scan_rvv10_gap_without_spin_orbit_coupling_eV": 1.26, "spin_orbit_coupling_included": true, "bare_ionisation_energy_eV": 4.91, "bare_electron_affinity_eV": 3.49}, "film": {"formula": "ThNi2", "space_group": "P6/mmm", "lattice_lengths_A": [4.066, 4.066, 3.759], "face": "(10-11)", "cells_in_the_ending": 1, "outer_planes_before_relaxing": "Ni, Th at 0.4 Å, Ni at 0.9 Å, Ni at 2.6 Å", "on_the_relaxed_bare_face": "each element's outermost atom lies at a depth of 0.0 Å for Ni and 0.3 Å for Th", "note": "The lattice lengths are the unstrained crystal's, and the bare levels the strained film's.", "bare_work_function_eV": 3.51}, "fit": "4 cells of ThNi₂(10-11) on 2 of InI(111), with [1-210] along [11-2], in 88.4 Å² and 116 atoms; the film is strained by +4.1% and +1.4% in the plane and −3.7% along its normal", "values": {"electron_barrier_eV": 0.8, "hole_barrier_eV": 0.62, "work_of_separation_J_per_m2": 1.3, "shortest_distance_across_A": 2.54, "interface_dipole_eV": -0.78}, "standard_errors": {}, "definitions": {"electron_barrier_eV": "The substrate's conduction edge less the Fermi level.", "hole_barrier_eV": "The Fermi level less the substrate's valence edge.", "work_of_separation_J_per_m2": "The energy to part the interface into two relaxed slabs, with the film still strained.", "shortest_distance_across_A": "The shortest distance between an atom of the substrate and one of the film.", "interface_dipole_eV": "How far joining raises the film's levels against the substrate's, from where a common vacuum level puts them."}, "search": ["the learned potential PET-MAD, with D3's dispersion, relaxed 32 placings, and has a work of separation of 1.23 J/m² for this one", "InI ends, before relaxing and in one cell of its face, in InI, InI at 0.9 Å", "ThNi₂ ends, before relaxing and in one cell of its face, in Ni, Th at 0.4 Å, Ni at 0.9 Å, Ni at 2.6 Å"], "other_endings": [], "bonding": "shortest distance across 2.54 Å (Ni–In, the film's atom first); contacts within 1.17 times their covalent radii and 0.7 Å of both atoms' shortest: Ni–In 10.2 per nm² at 2.54–3.01 Å, Ni–I 2.3 per nm² at 2.60–2.68 Å, Th–I 5.7 per nm² at 3.24–3.83 Å", "structure": {"cell_A": [[5.022, 6.536, 0.0], [-8.503, 6.536, 0.0], [0.0, 0.0, 46.08]], "symbols": "In I I In In I I In In I I In In I I In In I I In In I I In In I I In In I I In In I I In In I I In In I I In In I I In In I I In In I I In Ni Th Ni Ni Th Ni Ni Th Ni Ni Th Ni Ni Th Ni Ni Th Ni Ni Th Ni Ni Th Ni Ni Th Ni Ni Th Ni Ni Th Ni Ni Th Ni Ni Th Ni Ni Th Ni Ni Th Ni Ni Th Ni Ni Th Ni Ni Th Ni Ni Th Ni Ni Th Ni", "substrate_atoms": 56, "positions_from_the_learned_potential_A": [[-6.55, 6.62, 6.77], [-3.31, 7.2, 6.8], [1.82, 3.26, 7.49], [-3.23, 10.21, 7.72], [3.58, 5.82, 9.76], [0.2, 6.41, 10.02], [-3.16, 8.91, 10.71], [1.99, 3.03, 10.82], [0.42, 4.93, 13.16], [3.8, 5.5, 13.31], [-6.34, 8.03, 13.99], [-2.96, 8.6, 14.14], [-4.6, 10.59, 16.42], [0.52, 4.62, 16.58], [-2.86, 7.16, 17.25], [-6.24, 7.72, 17.41], [0.62, 3.18, 19.69], [-4.5, 10.29, 19.84], [0.62, 6.28, 20.52], [-2.76, 6.85, 20.67], [-4.22, 8.98, 22.83], [0.74, 3.0, 23.07], [-4.27, 12.04, 23.84], [0.26, 6.8, 24.09], [-6.59, 7.8, 27.14], [-3.58, 8.55, 26.2], [1.53, 4.6, 26.7], [-3.6, 11.78, 27.28], [0.21, 6.62, 6.77], [3.45, 7.2, 6.8], [0.08, 9.8, 7.49], [-1.49, 3.67, 7.72], [-3.18, 5.82, 9.76], [-6.56, 6.41, 10.02], [-1.42, 2.37, 10.71], [0.25, 9.57, 10.82], [-6.34, 4.93, 13.16], [-2.96, 5.5, 13.31], [0.42, 8.03, 13.99], [-1.22, 2.06, 14.14], [-2.86, 4.06, 16.42], [-1.22, 11.16, 16.58], [3.9, 7.16, 17.25], [0.52, 7.72, 17.41], [-1.12, 9.72, 19.69], [-2.76, 3.75, 19.84], [-6.14, 6.28, 20.52], [4.0, 6.85, 20.67], [-2.43, 2.27, 22.87], [-1.01, 9.49, 22.94], [-2.67, 5.38, 23.72], [-6.37, 6.77, 24.1], [-0.57, 7.11, 27.12], [-1.73, 1.97, 26.5], [-0.41, 10.62, 26.58], [-2.55, 4.89, 26.83], [-3.42, 3.78, 39.31], [2.02, 7.41, 39.08], [-0.44, 9.29, 38.83], [-1.31, 2.16, 37.21], [-3.77, 4.05, 36.69], [1.83, 7.54, 36.3], [0.5, 8.56, 34.67], [-1.47, 2.28, 34.26], [-3.93, 4.17, 33.86], [-5.23, 5.26, 32.26], [0.35, 8.72, 31.78], [-1.69, 2.31, 31.31], [-3.08, 3.51, 29.8], [-0.04, 3.56, 29.37], [-0.1, 9.11, 28.78], [-3.91, 11.95, 39.31], [-3.49, 9.04, 39.08], [2.55, 4.39, 38.83], [-1.8, 10.33, 37.21], [4.25, 5.68, 36.69], [-3.68, 9.18, 36.3], [-5.01, 10.2, 34.67], [-1.95, 10.45, 34.26], [4.09, 5.8, 33.86], [2.71, 6.73, 32.19], [-5.25, 10.29, 31.78], [-2.09, 10.63, 31.4], [-3.64, 11.45, 29.84], [-5.36, 5.39, 29.51], [2.9, 4.04, 28.85], [-0.91, 7.05, 39.31], [-0.49, 4.14, 39.08], [-2.95, 6.03, 38.83], [1.2, 5.43, 37.21], [-1.26, 7.32, 36.69], [-0.68, 4.28, 36.3], [-2.01, 5.3, 34.67], [1.04, 5.55, 34.26], [-1.41, 7.44, 33.86], [-2.71, 8.5, 32.23], [-2.15, 5.42, 31.86], [0.8, 5.61, 31.3], [-0.36, 6.96, 29.75], [2.46, 6.87, 29.3], [-2.34, 5.74, 29.19], [-6.42, 8.68, 39.31], [-6.0, 5.77, 39.08], [0.04, 1.12, 38.83], [-4.31, 7.06, 37.21], [1.74, 2.41, 36.69], [-6.19, 5.91, 36.3], [-7.52, 6.93, 34.67], [-4.46, 7.18, 34.26], [1.58, 2.53, 33.86], [0.2, 3.5, 32.2], [-7.71, 7.05, 31.86], [-4.63, 7.41, 31.36], [-6.07, 8.33, 29.7], [-2.9, 8.65, 29.39], [0.4, 0.6, 29.2]], "relaxed_positions_A": [[-6.55, 6.62, 6.77], [-3.31, 7.2, 6.8], [1.82, 3.26, 7.49], [-3.23, 10.21, 7.72], [3.58, 5.82, 9.76], [0.2, 6.41, 10.02], [-3.16, 8.91, 10.71], [1.99, 3.03, 10.82], [0.42, 4.93, 13.16], [3.8, 5.5, 13.31], [-6.34, 8.03, 13.99], [-2.96, 8.6, 14.14], [-4.6, 10.59, 16.42], [0.52, 4.62, 16.58], [-2.86, 7.16, 17.25], [-6.24, 7.72, 17.41], [0.62, 3.18, 19.69], [-4.5, 10.29, 19.84], [0.62, 6.28, 20.52], [-2.76, 6.85, 20.67], [-4.26, 8.97, 22.81], [0.69, 2.95, 23.04], [-4.33, 12.0, 23.78], [0.26, 6.76, 24.06], [-6.63, 7.83, 27.1], [-3.59, 8.35, 26.25], [1.47, 4.41, 26.62], [-3.59, 11.85, 27.26], [0.21, 6.62, 6.77], [3.45, 7.2, 6.8], [0.08, 9.8, 7.49], [-1.49, 3.67, 7.72], [-3.18, 5.82, 9.76], [-6.56, 6.41, 10.02], [-1.42, 2.37, 10.71], [0.25, 9.57, 10.82], [-6.34, 4.93, 13.16], [-2.96, 5.5, 13.31], [0.42, 8.03, 13.99], [-1.22, 2.06, 14.14], [-2.86, 4.06, 16.42], [-1.22, 11.16, 16.58], [3.9, 7.16, 17.25], [0.52, 7.72, 17.41], [-1.12, 9.72, 19.69], [-2.76, 3.75, 19.84], [-6.14, 6.28, 20.52], [4.0, 6.85, 20.67], [-2.47, 2.3, 22.82], [-1.06, 9.45, 22.95], [-2.67, 5.36, 23.69], [-6.42, 6.73, 24.01], [-0.54, 7.05, 27.18], [-1.78, 1.86, 26.53], [-0.47, 10.63, 26.58], [-2.57, 4.81, 26.9], [-3.43, 3.82, 39.34], [2.01, 7.44, 39.11], [-0.45, 9.33, 38.86], [-1.32, 2.19, 37.24], [-3.78, 4.08, 36.72], [1.82, 7.58, 36.34], [0.49, 8.6, 34.71], [-1.48, 2.31, 34.3], [-3.94, 4.2, 33.89], [-5.21, 5.31, 32.3], [0.38, 8.79, 31.78], [-1.71, 2.36, 31.36], [-3.06, 3.54, 29.77], [0.0, 3.62, 29.43], [-0.12, 9.16, 28.78], [-3.92, 11.99, 39.34], [-3.5, 9.08, 39.11], [2.54, 4.43, 38.86], [-1.81, 10.36, 37.24], [4.24, 5.72, 36.72], [-3.69, 9.21, 36.34], [-5.02, 10.23, 34.71], [-1.96, 10.48, 34.3], [4.08, 5.84, 33.89], [2.71, 6.77, 32.25], [-5.23, 10.31, 31.76], [-2.06, 10.66, 31.43], [-3.59, 11.45, 29.83], [-5.33, 5.41, 29.53], [2.92, 4.19, 28.77], [-0.92, 7.08, 39.34], [-0.5, 4.18, 39.11], [-2.96, 6.06, 38.86], [1.19, 5.46, 37.24], [-1.27, 7.35, 36.72], [-0.69, 4.31, 36.34], [-2.03, 5.33, 34.71], [1.03, 5.58, 34.3], [-1.43, 7.47, 33.89], [-2.7, 8.52, 32.26], [-2.15, 5.47, 31.85], [0.77, 5.64, 31.39], [-0.32, 7.0, 29.78], [2.53, 6.89, 29.4], [-2.34, 5.79, 29.23], [-6.43, 8.72, 39.34], [-6.01, 5.81, 39.11], [0.03, 1.16, 38.86], [-4.32, 7.1, 37.24], [1.73, 2.45, 36.72], [-6.2, 5.94, 36.34], [-7.53, 6.96, 34.71], [-4.48, 7.22, 34.3], [1.57, 2.57, 33.89], [0.21, 3.51, 32.25], [-7.72, 7.06, 31.86], [-4.62, 7.46, 31.36], [-6.03, 8.43, 29.68], [-2.86, 8.68, 29.4], [0.46, 0.67, 29.24]], "largest_force_eV_per_A": 0.033}, "notes_on_the_results": {"warnings": ["The joined cell has rearranged, moving an atom of In in InI by 1.4 Å, and another search could end elsewhere."]}, "run_times": ["structure search with the learned potential PET-MAD and D3 (116 atoms): 179 s on 16 vCPUs (AMD EPYC).", "r²SCAN+rVV10 potentials and edges of a bulk crystal in our DFT code (4 atoms): 4 s on 16 vCPUs (AMD EPYC).", "HSE06 band edges of a bulk crystal in our DFT code (4 atoms): 8 s on 16 vCPUs (AMD EPYC).", "r²SCAN+rVV10 relaxation of a slab in our DFT code, 3 runs (56 to 116 atoms): 40 to 421 s each on 16 vCPUs (Intel Xeon).", "r²SCAN+rVV10 single point of a slab in our DFT code, 3 runs (56 to 116 atoms): 99 to 500 s each on 16 vCPUs (Intel Xeon)."]}